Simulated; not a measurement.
{"property": "local vibrational modes of a defect", "host": "germanium", "formula": "Ge", "defect": "a vacancy of Ge paired with an interstitial H", "symbol": "v_Ge–H_i", "charge": "-1", "method": "Plane-wave PAW DFT in VASP 6.6.1, in the meta-GGA r²SCAN, was to relax the defect in a supercell, of 64 sites with a 2×2×2 k-mesh, and find its modes by finite displacements. The form and spin that it starts from were the lowest at this charge in HSE06, in a search of many sites, shapes and spins in our DFT code, on an earlier build, in which this charge is stable for some Fermi levels. That leaves out states whose carrier spreads into the host's bands. Such a search misses a lower form in about 4% of cases.", "no_result_in_r²SCAN_in_that_cell": "Its highest filled level and its lowest empty one nearly coincide. So it has no wavenumbers here, which doesn't show that the real defect lacks local modes.", "run_times": ["r²SCAN relaxation, force constants and local modes, in VASP, with no result: 5,917 s on 32 vCPUs (AMD EPYC)."]}